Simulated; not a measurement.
{"film": "amorphous In–Ga–Zn oxide (In:Ga:Zn = 1:1:4)", "defect": "one H in an oxygen vacancy", "series": "Single H atoms in oxygen vacancies in amorphous In–Ga–Zn oxide (In:Ga:Zn = 1:1:4), from site to site", "method": "Plane-wave PAW DFT in our DFT code, at the one k-point (¼, ¼, ¼) and at the film's own fixed lattice. r²SCAN found the structures, with the middle of a smooth cutoff at 330 eV in the searches and then at 540 eV. HSE06, DD-PBE0 and HISS are single points at those structures, at 510 eV. DD-PBE0 has 1/ε∞ = 0.272 of exact exchange, by the film's calculated ε∞, and HISS is a double range-separated hybrid. An even number of electrons was relaxed without spin, and then tested for a lower magnetic state in r²SCAN, but in the hybrids only at saddles with a narrow gap. \"HSE06, relaxed\" is no single point, but has each structure converged again in HSE06. At each charge DFT relaxed starting structures about the site, and for a full shell that stayed there a learned potential proposed more. The lowest form at the site was taken, which needn't be the lowest in the cell. Where hops were searched, it then settled, step by step, into any lower minimum that it reaches with its electrons kept, either over less than 0.2 eV or, if that minimum is no hop away, by a way no higher than its lowest hop. Values are for the settled form unless they say otherwise. Only forms with the H on metal were searched, and a hydroxyl beside trapped electrons may lie lower. Further electrons count as the defect's if a metal within 4.2 Å of the H has a good share of them, so their trap may be a new bond beside it. Some starts at −1 moved metals or an O by 1 to 3 Å to make room for one, and how fast such a form arises is unknown. The learned potential followed up only the first round of those starts, and only where that gave a new or lower form. A hop moves an O or H by over 1.5 Å to another site, or changes what an H is bonded to. It keeps any trapped electrons at every minimum and saddle on its way, and in r²SCAN has a barrier back of at least 0.15 eV. Its barrier is r²SCAN's highest saddle over the start, with no zero-point energy or correction for images. Where it has several, those within 0.1 eV of that one were tested too, and some lower ones, as where its prefactor is large. Its rate adds the waiting time over any of them that lengthens the wait by a quarter or more in some method. An untested one may still be the slowest. A rate is along that one way, and counts no time in any minimum but the start. A hop's end may fall further. A single hop may be undone, so these aren't the activation energies of diffusion. Climbing-image nudged elastic bands (NEBs) ran towards the likeliest neighbouring minima. A saddle was sought at each hump, and any that converged was relaxed down both sides, until saddles, or NEBs with no hump, joined the two ends, or a few rounds had run. The lowest hops found are given, with each sort of end in turn. Rates are from harmonic transition-state theory with quantum modes and no thermal expansion, times Skodje and Truhlar's tunnelling factor for a parabolic barrier. A prefactor is one saddle's rate divided by exp(−barrier/kT), so it includes the zero-point energy, which the barrier leaves out. Every method's rate has r²SCAN's prefactor, in which any other mode within 15 cm⁻¹ of zero counts as 15. The modes are the whole cell's, at the lower cutoff. Structures and charges are r²SCAN's. In, Ga and Zn count as bonded to O within 2.65, 2.35 and 2.5 Å, and to H within 2.45, 2.2 and 2.25. A bond to O is broken or made if it passes that by 0.15 Å on both sides. Coordinates are in Å from the O, the vacant site, the H or the middle of two H.", "film's_making": "The film is modelled by 6 cubic, periodic and stoichiometric cells of 156 atoms, with no surface and no hydrogen of their own. A learned potential cooled each from a melt, at 10 K/ps from 1,900 to 700 K, at no pressure. 2 more of this film's cells were dropped for beginning to crystallise. r²SCAN relaxed the cells to zero pressure, though a cube keeps a shear stress of about 1 GPa, and aged them: it put a vacancy (neutral, and +2) or a proton at each O, or a hydride beside each metal atom, relaxed, undid that and relaxed again, and kept any form that was over 0.04 eV lower with no O–O or metal–metal bond. A wider search can still find lower ones. A sputtered or ALD film isn't made so, and its structure may differ.", "known_errors": "At 34 sites r²SCAN's search was repeated with twice the effort and another seed. Of their 50 lowest barriers, 37 stayed within 0.05 eV. The rest moved by a median of 24%, and three several-fold, mostly as the defect began in another form. At the full cutoff and with opposite finite differences, 12 hops' r²SCAN prefactors moved by 0.08 of a decade (root mean square; 20%), but the harmonic approximation itself wasn't tested. Converged again in cells eight times as large, in r²SCAN at the lower cutoff, 61 barriers moved by 0.10 eV (root mean square; 12% of their mean), and most where the defect rearranges the film widely. Nine more had saddles whose filled level lay over r²SCAN's conduction edge or within 0.3 eV of it, and at least four of those ionised. Even with their electrons kept at the defect, the nine fell by 25% on average (17% in HSE06 at those structures), and two by over 75%. At the same structures, 31 r²SCAN barriers differed in VASP by 0.05 eV (root mean square; 6%). Against the RPA at the same structures, 36 barriers of defects with H were on average 12% lower in r²SCAN, and 7 to 8% in HSE06 and DD-PBE0, while HISS's scattered by 12%. For 24 of bare vacancies, the root mean square difference was 5% in HSE06 and DD-PBE0, 10% in r²SCAN and 14% in HISS.", "lab_check": "We found no measured barrier or rate that is known to be this defect's, so these values are unchecked. Models of films' anneals and transistors' drift that were built on like calculations have missed their tests against measurements.", "cell": {"atoms": "In12 Ga12 Zn48 O84", "side_Å": 12.51, "film's_density_g/cm³": 5.7}, "site": "cell 6, site 94 (Ga2Zn2), an O that was chosen at random, apart from its cell's others", "charges": [{"charge": "+1", "start": {"vacant_O_site_in_the_perfect_film": {"its_metals_(and_how_many_O_each_has)": "Ga at 1.84 Å (4 O), Ga at 1.88 Å (5 O), Zn at 2.02 Å (5 O), Zn at 2.25 Å (5 O)", "Bader_charge_e": -1.31, "electron's_potential_energy_over_the_mean_at_O_eV": -0.1}, "hydrogen_is": "H on metal", "hydrogen": [{"nearest_O_Å": 2.346, "its_metals": "Ga at 1.61 Å (3 O), Ga at 1.89 Å (4 O)", "Bader_charge_e": -0.45}]}, "search": "36 relaxations at neighbouring places, 29 NEBs and 31 saddles", "hops": [{"hop": "H moves among the metals", "saddles_on_the_way": 1, "H_moves_Å": [2.64], "film's_change": {"furthest_move": "O by 1.43 Å", "move_over_0.5_Å": "3 O and 1 Zn", "bonds_broken": "2 In–O and 2 Zn–O", "bonds_made": "2 In–O and 1 Ga–O"}, "saddle": {"its_unstable_mode_moves_most": "H", "hydrogen": [{"nearest_O_Å": 2.322, "its_metals": "Ga at 1.67 Å (4 O), Ga at 2.19 Å (4 O)", "Bader_charge_e": -0.48}], "atoms_within_3.5_Å_of_the_moving_H_xyz": "H 0.00 0.00 0.00; Ga 1.22 0.29 1.10; Ga -0.52 2.04 -0.63; Zn -1.47 -0.99 1.48; O -0.01 1.02 -2.09; Zn -0.98 -0.70 -1.99; O -2.13 -0.98 -0.40; O 0.38 -1.09 2.10; O 0.50 2.14 1.01; O 2.58 0.44 -0.24; Zn 1.95 0.76 -2.18; O -2.37 2.07 -0.57; O 0.00 -2.36 -2.28; O -2.26 0.45 2.57; In 0.49 -3.41 -0.57", "imaginary_wavenumber_cm⁻¹": 151}, "end": {"hydrogen_is": "H on metal", "hydrogen": [{"nearest_O_Å": 2.366, "its_metals": "In at 1.92 Å (4 O), Ga at 1.97 Å (4 O)", "Bader_charge_e": -0.46}]}, "end_over_the_start_eV": {"r²SCAN": 0.69, "HSE06": 0.66, "DD-PBE0": 0.66, "HISS": 0.68}, "barrier_eV": {"r²SCAN": 1.11, "HSE06": 1.04, "DD-PBE0": 1.05, "HISS": 1.07, "HSE06, relaxed": 1.04}, "barrier's_range_across_methods": {"eV": 0.07, "percent_of_their_mean": 6}, "zero-point_change_eV": 0.02, "rates": {"100 °C": {"prefactor_THz": 1.7, "log10_of_the_rate_per_second": {"r²SCAN": -2.8, "HSE06": -1.9, "DD-PBE0": -1.9, "HISS": -2.2, "HSE06, relaxed": -1.8}, "range_in_decades": 0.9, "H's_rate_over_D's": 1.2}, "250 °C": {"prefactor_THz": 1.8, "log10_of_the_rate_per_second": {"r²SCAN": 1.6, "HSE06": 2.2, "DD-PBE0": 2.2, "HISS": 1.9, "HSE06, relaxed": 2.2}, "range_in_decades": 0.7, "H's_rate_over_D's": 1.1}, "400 °C": {"prefactor_THz": 1.9, "log10_of_the_rate_per_second": {"r²SCAN": 4.0, "HSE06": 4.4, "DD-PBE0": 4.4, "HISS": 4.3, "HSE06, relaxed": 4.5}, "range_in_decades": 0.5, "H's_rate_over_D's": 1.1}}, "notes": ["At the end, relaxing in HSE06 led to another structure, with a move of 0.5 Å, so that has no value."]}, {"hop": "H moves among the metals", "saddles_on_the_way": 1, "H_moves_Å": [3.89], "film's_change": {"furthest_move": "O by 1.42 Å", "move_over_0.5_Å": "2 O and 1 Zn", "bonds_broken": "1 In–O and 2 Zn–O", "bonds_made": "2 In–O and 1 Ga–O"}, "saddle": {"its_unstable_mode_moves_most": "H", "hydrogen": [{"nearest_O_Å": 2.172, "its_metals": "Ga at 1.64 Å (4 O), Zn at 1.79 Å (4 O)", "Bader_charge_e": -0.44}], "atoms_within_3.5_Å_of_the_moving_H_xyz": "H 0.00 0.00 0.00; Ga 1.60 -0.19 -0.33; Zn -1.02 -1.47 0.00; O 1.02 1.84 -0.54; O -1.91 -0.19 1.25; O 1.02 -2.06 -0.32; Zn 0.17 2.21 1.20; Ga -0.15 1.76 -2.05; O -1.71 -1.38 -1.86; O 2.65 -0.05 1.28; O 0.49 1.22 2.85; Zn -1.30 0.45 2.97; O -1.98 1.68 -2.01; O 0.38 0.52 -3.29; O 2.91 0.00 -1.68; O -1.41 3.02 0.42", "imaginary_wavenumber_cm⁻¹": 166}, "end": {"hydrogen_is": "H on metal", "hydrogen": [{"nearest_O_Å": 2.503, "its_metals": "Ga at 1.69 Å (4 O), Zn at 1.81 Å (4 O)", "Bader_charge_e": -0.45}]}, "end_over_the_start_eV": {"r²SCAN": -0.13, "HSE06": -0.13, "DD-PBE0": -0.13, "HISS": -0.15, "HSE06, relaxed": -0.13}, "barrier_eV": {"r²SCAN": 1.18, "HSE06": 1.17, "DD-PBE0": 1.18, "HISS": 1.22, "HSE06, relaxed": 1.14}, "barrier's_range_across_methods": {"eV": 0.08, "percent_of_their_mean": 7}, "zero-point_change_eV": 0.0, "rates": {"100 °C": {"prefactor_THz": 6.9, "log10_of_the_rate_per_second": {"r²SCAN": -3.2, "HSE06": -3.0, "DD-PBE0": -3.1, "HISS": -3.6, "HSE06, relaxed": -2.5}, "range_in_decades": 1.1, "H's_rate_over_D's": 1.2}, "250 °C": {"prefactor_THz": 7.8, "log10_of_the_rate_per_second": {"r²SCAN": 1.5, "HSE06": 1.6, "DD-PBE0": 1.5, "HISS": 1.2, "HSE06, relaxed": 2.0}, "range_in_decades": 0.8, "H's_rate_over_D's": 1.2}, "400 °C": {"prefactor_THz": 8.3, "log10_of_the_rate_per_second": {"r²SCAN": 4.1, "HSE06": 4.1, "DD-PBE0": 4.1, "HISS": 3.8, "HSE06, relaxed": 4.4}, "range_in_decades": 0.6, "H's_rate_over_D's": 1.2}}}, {"hop": "from H on metal to a hydroxyl", "saddles_on_the_way": 1, "H_moves_Å": [2.61], "film's_change": {"furthest_move": "O by 0.74 Å", "move_over_0.5_Å": "2 O", "bonds_broken": "1 Ga–O", "bonds_made": "2 In–O"}, "saddle": {"its_unstable_mode_moves_most": "H", "hydrogen": [{"nearest_O_Å": 1.325, "next_O_Å": 2.8, "between_those_O_Å": 3.38, "nearest_O's_metals": "Zn at 1.91 Å (4 O), Zn at 2.02 Å (4 O), In at 2.15 Å (5 O)", "its_metals": "Ga at 1.82 Å (3 O), Ga at 1.97 Å (3 O)", "Bader_charge_e": -0.04}], "atoms_within_3.5_Å_of_the_moving_H_xyz": "H 0.00 0.00 0.00; O 0.67 0.79 0.83; Ga 0.65 -1.70 -0.10; Ga -1.10 0.06 -1.63; Zn -0.85 1.04 1.95; Zn 0.86 2.12 -0.69; O 1.99 -1.41 -1.37; O -0.22 1.65 -2.28; O -2.32 1.55 0.81; O 1.40 -1.96 1.64; O -0.62 -1.00 -3.08; In 2.62 1.08 1.70; O 2.76 1.80 -0.36; O -0.24 -3.33 -0.10; O -2.95 0.19 -1.69; O -0.54 -0.20 3.42", "imaginary_wavenumber_cm⁻¹": 1265}, "end": {"hydrogen_is": "a hydroxyl", "hydrogen": [{"nearest_O_Å": 0.983, "next_O_Å": 1.78, "between_those_O_Å": 2.74, "nearest_O's_metals": "Zn at 1.94 Å (4 O), Zn at 2.07 Å (4 O), In at 2.19 Å (6 O)", "Bader_charge_e": 0.58}], "trapped_electrons": {"of_the_highest_filled_level": "Ga with 3 O has 14% (and gains 0.66 e), Ga with 3 O has 14% (and gains 0.56 e)", "closest_of_those_metals": "Ga–Ga at 2.58 Å, against 3.26 in the perfect film"}}, "end_over_the_start_eV": {"r²SCAN": 0.86, "HSE06": 0.78, "DD-PBE0": 0.78, "HISS": 0.83, "HSE06, relaxed": 0.78}, "barrier_eV": {"r²SCAN": 1.43, "HSE06": 1.42, "DD-PBE0": 1.44, "HISS": 1.55, "HSE06, relaxed": 1.43}, "barrier's_range_across_methods": {"eV": 0.13, "percent_of_their_mean": 9}, "zero-point_change_eV": -0.06, "rates": {"100 °C": {"prefactor_THz": 70.0, "log10_of_the_rate_per_second": {"r²SCAN": -5.5, "HSE06": -5.4, "DD-PBE0": -5.6, "HISS": -7.1, "HSE06, relaxed": -5.4}, "range_in_decades": 1.7, "H's_rate_over_D's": 4.1}, "250 °C": {"prefactor_THz": 24.0, "log10_of_the_rate_per_second": {"r²SCAN": -0.4, "HSE06": -0.3, "DD-PBE0": -0.5, "HISS": -1.5, "HSE06, relaxed": -0.4}, "range_in_decades": 1.2, "H's_rate_over_D's": 2.3}, "400 °C": {"prefactor_THz": 16.0, "log10_of_the_rate_per_second": {"r²SCAN": 2.5, "HSE06": 2.6, "DD-PBE0": 2.4, "HISS": 1.6, "HSE06, relaxed": 2.5}, "range_in_decades": 0.9, "H's_rate_over_D's": 1.9}}}]}], "note_on_the_runs": "A run of rough relaxations has up to four, with the time of all and the steps of the longest.", "run_times": ["rough r²SCAN relaxations of a search, in our DFT code, 9 runs (156 atoms): 344 to 497 s each on 8 vCPUs (AMD EPYC, Intel Xeon).", "rough r²SCAN bands, with their saddles and descents, in our DFT code, 29 runs (156 atoms): 86 to 2,277 s each on 8 vCPUs (AMD EPYC, Intel Xeon).", "r²SCAN saddle search and single point, in our DFT code, 3 runs (156 atoms): 308 to 358 s each on 8 vCPUs (AMD EPYC).", "single points in HSE06, DD-PBE0, HISS, with the search for lower states, in our DFT code, 6 runs (156 atoms): 35 to 74 s each on one H200.", "HSE06 saddle search and single point, in our DFT code, 3 runs (156 atoms): 33 to 37 s each on one H200.", "r²SCAN relaxation and single point, in our DFT code, 3 runs (156 atoms): 192 to 223 s each on 8 vCPUs (AMD EPYC).", "HSE06 relaxation and single point, in our DFT code, 3 runs (156 atoms): 28 to 30 s each on one H200.", "the whole cell's rough r²SCAN force constants, by finite differences, in our DFT code, 4 runs (156 atoms): 154 to 187 s each on one H200."]}